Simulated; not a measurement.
{"series": "N replaced by 2 O (1/4 for each (1×1) cell), on bare (100) faces of the class: metallic nitride", "what_changes": "the material, and with it the slab's cell and thickness", "about": "These values are gathered from the members' own records, and the series may have further members that aren't given here. A pair of members is compared in the methods that have both. The methods disagree on it if two put it in opposite orders, each by more than any stated margin, and it's otherwise too close to tell if one is within that margin. Signs are counted likewise. A percentage is null where the mean size is within the margin. Agreement between methods doesn't show that they're right.", "quantities": [{"quantity": "the mean energy of N(surface) + 2 H₂O(g) → 2 O(surface) + NH₃(g) + 1/2 H₂(g), in eV", "methods_and_checks": [{"for": ["bare HfN(100), at 2.5 per nm²", "bare NbN(100), at 2.6 per nm²", "bare TiN(100), at 2.8 per nm²", "bare VN(100), at 3.0 per nm²", "bare ZrN(100), at 2.4 per nm²"], "about": "r²SCAN+rVV10, on the lowest structures that a search on learned potentials and DFT's relaxations found. A mean or a change counts from the starting surface. RPBE and rev-vdW-DF2 are single points on the r²SCAN+rVV10 structures and lattice, and of those only rev-vdW-DF2 has dispersion. The cell keeps the untreated lattice, so a modified layer can be strained. Energies have no zero-point, thermal or spin–orbit terms, and none is a barrier. These values haven't been checked against measurements."}, {"for": ["bare cubic TaN(100), at 2.6 per nm²"], "about": "r²SCAN+rVV10, on the lowest structures that a search on learned potentials and DFT's relaxations found. A mean or a change counts from the starting surface. RPBE and rev-vdW-DF2 are single points on the r²SCAN+rVV10 structures and lattice, and of those only rev-vdW-DF2 has dispersion. The cell keeps the untreated lattice, so a modified layer can be strained. Energies have no zero-point, thermal or spin–orbit terms, and none is a barrier. These values haven't been checked against measurements. "}], "members": [{"member": "bare HfN(100), at 2.5 per nm²", "note": "Back bonds broken in the cell, besides those of the atoms that were exchanged: 2. Added atoms that lie beneath a neighbour: 0. Atoms other than H, N, O, S and halogens that lie over 1.2 Å from the starting places that they best match: 1 Hf (up to 3.3 Å; 1 lifted by over 1.5 Å, and at most 2.2). Its own record lists a doubt.", "r²SCAN+rVV10": -2.29, "RPBE": -1.92, "rev-vdW-DF2": -1.89}, {"member": "bare NbN(100), at 2.6 per nm²", "note": "Back bonds broken in the cell, besides those of the atoms that were exchanged: 1. Added atoms that lie beneath a neighbour: 1.", "r²SCAN+rVV10": -1.45, "RPBE": -0.83, "rev-vdW-DF2": -1.18}, {"member": "bare TiN(100), at 2.8 per nm²", "note": "Back bonds broken in the cell, besides those of the atoms that were exchanged: 2. Added atoms that lie beneath a neighbour: 0.", "r²SCAN+rVV10": -1.6, "RPBE": -1.25, "rev-vdW-DF2": -1.37}, {"member": "bare VN(100), at 3.0 per nm²", "note": "Back bonds broken in the cell, besides those of the atoms that were exchanged: 2. Added atoms that lie beneath a neighbour: 0. Its own record lists a doubt.", "r²SCAN+rVV10": -1.47, "RPBE": -0.86, "rev-vdW-DF2": -0.96}, {"member": "bare ZrN(100), at 2.4 per nm²", "note": "Back bonds broken in the cell, besides those of the atoms that were exchanged: 2. Added atoms that lie beneath a neighbour: 0. Atoms other than H, N, O, S and halogens that lie over 1.2 Å from the starting places that they best match: 1 Zr (up to 1.2 Å).", "r²SCAN+rVV10": -2.13, "RPBE": -1.59, "rev-vdW-DF2": -1.84}, {"member": "bare cubic TaN(100), at 2.6 per nm²", "note": "Back bonds broken in the cell, besides those of the atoms that were exchanged: 17. Added atoms that lie beneath a neighbour: 0. Atoms other than H, N, O, S and halogens that lie over 1.2 Å from the starting places that they best match: 4 Ta (up to 1.9 Å). New bonds among the surface's own atoms: 3 Ta–N. Its own record lists a doubt.", "RPBE": -2.95, "rev-vdW-DF2": -2.45}]}, {"quantity": "the change of the work function, in eV", "methods_and_checks": [{"for": ["bare HfN(100), at 2.5 per nm²", "bare NbN(100), at 2.6 per nm²", "bare TiN(100), at 2.8 per nm²", "bare VN(100), at 3.0 per nm²", "bare ZrN(100), at 2.4 per nm²"], "about": "r²SCAN+rVV10, on the lowest structures that a search on learned potentials and DFT's relaxations found. A mean or a change counts from the starting surface. RPBE and rev-vdW-DF2 are single points on the r²SCAN+rVV10 structures and lattice, and of those only rev-vdW-DF2 has dispersion. The cell keeps the untreated lattice, so a modified layer can be strained. Energies have no zero-point, thermal or spin–orbit terms, and none is a barrier. These values haven't been checked against measurements. A rebuilt layer's shift of levels depends on the structure that its search ended in, which all the methods share. In 76 such layers a second search moved it by a mean 22% (0.24 eV) in r²SCAN+rVV10, and by up to 2 eV, with a change of sign. It moved 78 plain overlayers' shifts by a mean 4%, and seven of those by 0.05 to 0.5 eV."}, {"for": ["bare cubic TaN(100), at 2.6 per nm²"], "about": "r²SCAN+rVV10, on the lowest structures that a search on learned potentials and DFT's relaxations found. A mean or a change counts from the starting surface. RPBE and rev-vdW-DF2 are single points on the r²SCAN+rVV10 structures and lattice, and of those only rev-vdW-DF2 has dispersion. The cell keeps the untreated lattice, so a modified layer can be strained. Energies have no zero-point, thermal or spin–orbit terms, and none is a barrier. These values haven't been checked against measurements. A rebuilt layer's shift of levels depends on the structure that its search ended in, which all the methods share. In 76 such layers a second search moved it by a mean 22% (0.24 eV) in r²SCAN+rVV10, and by up to 2 eV, with a change of sign. It moved 78 plain overlayers' shifts by a mean 4%, and seven of those by 0.05 to 0.5 eV."}], "members": [{"member": "bare HfN(100), at 2.5 per nm²", "note": "Its own record lists a doubt.", "r²SCAN+rVV10": 0.5, "RPBE": 0.61, "rev-vdW-DF2": 0.48}, {"member": "bare NbN(100), at 2.6 per nm²", "r²SCAN+rVV10": 1.11, "RPBE": 1.09, "rev-vdW-DF2": 1.02}, {"member": "bare TiN(100), at 2.8 per nm²", "r²SCAN+rVV10": 2.28, "RPBE": 2.24, "rev-vdW-DF2": 2.13}, {"member": "bare VN(100), at 3.0 per nm²", "note": "Its own record lists a doubt.", "r²SCAN+rVV10": 1.42, "RPBE": 1.16, "rev-vdW-DF2": 1.06}, {"member": "bare ZrN(100), at 2.4 per nm²", "r²SCAN+rVV10": 0.91, "RPBE": 0.92, "rev-vdW-DF2": 0.84}, {"member": "bare cubic TaN(100), at 2.6 per nm²", "note": "Its own record lists a doubt.", "RPBE": 1.28, "rev-vdW-DF2": 1.16}]}]}